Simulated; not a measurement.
{"material": "P-6m2 NbN(10-10) on Cmc2₁ Mg₂PN₃(100)", "family": "metals on semiconductors and insulators", "design": {"substrate": "Mg2PN3", "film": "NbN P-6m2", "fit": 1}, "method": "One abrupt interface between two stoichiometric slabs in vacuum, at 0 K, with the film strained to the substrate. Each crystal was relaxed beforehand in r²SCAN+rVV10 in VASP. The learned potential PET-MAD ranked its faces and endings, and with D3 chose the arrangement, and but for a ferromagnet set the film's thinning and inner displacements and each slab's far face, which DFT holds as they are. r²SCAN+rVV10 in our DFT code (PAW, 480 eV, dipole correction) relaxed up to 6 Å on each side of the interface, and the same atoms of each slab alone, for up to three pairs of endings. The values are those of the pair with the highest work of separation less what its two cuts cost in the potential. Band edges are those of the unstrained bulk crystals in HSE06, plus any spin–orbit shift from r²SCAN in VASP, lined up by the atoms' potentials in each slab's middle, and followed to the interface along any field there.", "check_against_measurements": {"summary": "The barriers were compared with published measurements on 249 pairs, whatever face was measured and with a pair's two barriers related by its measured gap, and were 0.45 eV off for electrons and 0.53 for holes (root mean square), with the largest misses on wide gaps. Their differences between two substrates under one metal beat predicting none, though for electrons only narrowly without the gaps of over 5 eV, but those between two metals on one substrate didn't: they were 0.44 eV off against 0.38, though 70% of those measured at 0.2 eV or more had the right sign. The works were compared with those of 62 pairs, mostly from liquid drops on ceramics or glass and then raised by 28% (the median by which the solid metals' calculated surface energies exceed their liquids' measured surface tensions), and were 0.76 J/m² too high on average, most of all on nitrides, SiC and diamond, and their differences were worse than predicting none (1.04 against 0.54 J/m²). The dipole is unchecked. Where two metals' barriers were calculated to differ by 0.65 eV or more, the measured difference was typically a third of that, so a ranking of metals is the calculation's, and may not hold in real contacts. The 25 electron barriers that were calculated at 0.6 eV or less, with 1.5 eV or more for holes, were 0.5 eV too low on average. About a fifth of the library was added after this comparison: most of its magnets, ordered alloys and semimetals, every crystal of over 24 atoms, and those with Pr, Nd or a noble gas. Eleven electron barriers with those metals, seven of them Cr's, were then 0.77 eV off, or 0.43 without Cr on BN, which was 2.2 eV too low. Three more were stopped unfinished.", "properties": {"electron barrier": {"bar": "missed, with an error in a change of substrate of 0.63 eV, against a bar of 0.40 and 1.31 for predicting no change", "least_change_taken_as_resolved": "0.65 eV"}, "hole barrier": {"bar": "missed, with an error in a change of substrate of 0.80 eV, against a bar of 0.40 and 1.71 for predicting no change", "least_change_taken_as_resolved": "0.8 eV"}}, "failed": {"a barrier's change between two metals on one substrate": "an error of 0.44 eV, against a bar of 0.40 and 0.38 for predicting no change", "work of separation": "an error in a change of 1.04 J/m², against a bar of 0.45 and 0.54 for predicting no change"}}, "warnings": ["Nothing tests whether the two crystals would react, or whether this interface could be grown. Other faces, endings or oxygen contents can give very different values."], "caution": "Some of these results are doubtful; see the notes after them.", "substrate": {"formula": "Mg2PN3", "space_group": "Cmc2_1", "lattice_lengths_A": [9.699, 5.637, 4.687], "face": "(100)", "cells_in_the_ending": 1, "outer_planes_before_relaxing": "Mg₂N₂, P₂N₂ at 1.6 Å, Mg₂N₂ at 3.1 Å", "hse06_gap_eV": 5.15, "spin_orbit_coupling_included": false, "bare_ionisation_energy_eV": 4.44, "bare_electron_affinity_eV": -0.71}, "film": {"formula": "NbN", "space_group": "P-6m2", "lattice_lengths_A": [2.948, 2.948, 2.873], "face": "(10-10)", "cells_in_the_ending": 1, "outer_planes_before_relaxing": "N, Nb at 0.9 Å, N at 2.6 Å", "bare_work_function_eV": 5.48}, "fit": "10 cells of NbN(10-10) on 3 of Mg₂PN₃(100), with [1-210] along [010], in 79.3 Å² and 244 atoms; the film is strained by −2.1% and −4.4% in the plane and +1.9% along its normal", "values": {"electron_barrier_eV": 4.38, "hole_barrier_eV": 0.77, "work_of_separation_J_per_m2": 0.75, "shortest_distance_across_A": 2.3, "interface_dipole_eV": 1.81}, "standard_errors": {}, "definitions": {"electron_barrier_eV": "The substrate's conduction edge less the Fermi level.", "hole_barrier_eV": "The Fermi level less the substrate's valence edge.", "work_of_separation_J_per_m2": "The energy to part the interface into two relaxed slabs, with the film still strained.", "shortest_distance_across_A": "The shortest distance between an atom of the substrate and one of the film.", "interface_dipole_eV": "How far joining raises the film's levels against the substrate's, from where a common vacuum level puts them."}, "search": ["the learned potential PET-MAD, with D3's dispersion, relaxed 32 placings, and has a work of separation of 1.08 J/m² for this one", "Mg₂PN₃ ends, before relaxing and in one cell of its face, in Mg₂N₂, P₂N₂ at 1.6 Å, Mg₂N₂ at 3.1 Å", "NbN ends, before relaxing and in one cell of its face, in N, Nb at 0.9 Å, N at 2.6 Å"], "other_endings": [], "bonding": "shortest distance across 2.30 Å (N–Mg, the film's atom first); contacts within 1.17 times their covalent radii and 0.7 Å of both atoms' shortest: N–Mg 5.0 per nm² at 2.30–2.39 Å, Nb–Mg 1.3 per nm² at 3.32 Å", "structure": {"cell_A": [[0.0, 5.637, 0.0], [-14.06, 0.0, 0.0], [0.0, 0.0, 44.8]], "symbols": "Mg Mg N N P P N N N N Mg Mg Mg Mg N N P P N N N N Mg Mg Mg Mg N N P P N N N N Mg Mg Mg Mg N N P P N N N N Mg Mg Mg Mg N N P P N N N N Mg Mg Mg Mg N N P P N N N N Mg Mg Mg Mg N N P P N N N N Mg Mg Mg Mg N N P P N N N N Mg Mg Mg Mg N N P P N N N N Mg Mg Mg Mg N N P P N N N N Mg Mg Mg Mg N N P P N N N N Mg Mg Mg Mg N N P P N N N N Mg Mg Nb N Nb N Nb N Nb N Nb N Nb N Nb N Nb N Nb N Nb N Nb N Nb N Nb N Nb N Nb N Nb N Nb N Nb N Nb N Nb N Nb N Nb N Nb N Nb N Nb N Nb N Nb N Nb N Nb N Nb N Nb N Nb N Nb N Nb N Nb N Nb N Nb N Nb N Nb N Nb N Nb N Nb N Nb N Nb N Nb N Nb N Nb N Nb N Nb N Nb N", "substrate_atoms": 144, "positions_from_the_learned_potential_A": [[-6.99, 1.9, 6.84], [-4.65, 3.74, 6.84], [-4.9, 1.73, 6.95], [-7.24, 3.91, 6.95], [-6.93, 4.71, 8.32], [-9.27, 0.93, 8.31], [-5.26, 5.02, 8.34], [-7.6, 0.61, 8.34], [-7.26, 3.92, 9.7], [-4.92, 1.71, 9.7], [-4.7, 3.76, 9.93], [-7.04, 1.88, 9.93], [-7.04, 4.7, 11.61], [-4.69, 0.94, 11.61], [-4.92, 4.53, 11.83], [-7.27, 1.11, 11.83], [-6.93, 1.91, 13.19], [-9.27, 3.73, 13.19], [-5.27, 2.2, 13.19], [-7.61, 3.44, 13.19], [-7.27, 1.11, 14.55], [-4.92, 4.53, 14.55], [-4.69, 0.94, 14.78], [-7.04, 4.7, 14.78], [-7.04, 1.88, 16.46], [-4.69, 3.75, 16.46], [-4.92, 1.71, 16.68], [-7.27, 3.93, 16.68], [-6.93, 4.72, 18.04], [-9.27, 0.91, 18.04], [-5.27, 5.02, 18.04], [-7.61, 0.62, 18.04], [-7.27, 3.93, 19.4], [-4.92, 1.71, 19.4], [-4.71, 3.76, 19.65], [-7.07, 1.88, 19.66], [-7.13, 4.71, 21.37], [-4.65, 0.91, 21.3], [-5.03, 4.56, 21.47], [-7.39, 1.13, 21.5], [-6.94, 1.87, 22.87], [-9.31, 3.77, 22.99], [-5.29, 2.22, 22.78], [-7.64, 3.41, 23.0], [-7.09, 0.98, 24.19], [-4.83, 4.55, 24.18], [-4.83, 1.02, 24.48], [-6.88, 4.58, 24.58], [-2.31, 1.9, 6.84], [-14.02, 3.74, 6.84], [-0.22, 1.73, 6.95], [-2.56, 3.91, 6.95], [-2.24, 4.71, 8.32], [-4.58, 0.93, 8.31], [-0.57, 5.02, 8.34], [-2.92, 0.61, 8.34], [-2.58, 3.92, 9.7], [-0.23, 1.71, 9.7], [-0.01, 3.76, 9.93], [-2.35, 1.88, 9.93], [-2.35, 4.7, 11.61], [-0.01, 0.94, 11.61], [-0.24, 4.53, 11.83], [-2.58, 1.11, 11.83], [-2.24, 1.91, 13.19], [-4.59, 3.73, 13.19], [-0.58, 2.2, 13.19], [-2.92, 3.44, 13.19], [-2.58, 1.11, 14.55], [-0.24, 4.53, 14.55], [-0.01, 0.94, 14.78], [-2.35, 4.7, 14.78], [-2.35, 1.88, 16.46], [-0.01, 3.75, 16.46], [-0.24, 1.71, 16.68], [-2.58, 3.93, 16.68], [-2.24, 4.72, 18.04], [-4.59, 0.91, 18.04], [-0.58, 5.02, 18.04], [-2.92, 0.62, 18.04], [-2.58, 3.93, 19.4], [-0.24, 1.71, 19.4], [-14.04, 3.75, 19.63], [-2.34, 1.89, 19.64], [-2.24, 4.71, 21.31], [-14.02, 0.95, 21.36], [-0.13, 4.53, 21.49], [-2.56, 1.07, 21.46], [-2.3, 1.88, 22.85], [-4.61, 3.76, 22.81], [-0.64, 2.21, 22.86], [-2.96, 3.42, 22.73], [-2.69, 1.11, 24.18], [-0.54, 4.59, 24.17], [-0.22, 0.96, 24.55], [-2.62, 4.65, 24.51], [-11.68, 1.9, 6.84], [-9.34, 3.74, 6.84], [-9.59, 1.73, 6.95], [-11.93, 3.91, 6.95], [-11.61, 4.71, 8.32], [-13.96, 0.93, 8.31], [-9.95, 5.02, 8.34], [-12.29, 0.61, 8.34], [-11.95, 3.92, 9.7], [-9.6, 1.71, 9.7], [-9.38, 3.76, 9.93], [-11.73, 1.88, 9.93], [-11.72, 4.7, 11.61], [-9.38, 0.94, 11.61], [-9.61, 4.53, 11.83], [-11.95, 1.11, 11.83], [-11.62, 1.91, 13.19], [-13.96, 3.73, 13.19], [-9.95, 2.2, 13.19], [-12.3, 3.44, 13.19], [-11.95, 1.11, 14.55], [-9.61, 4.53, 14.55], [-9.38, 0.94, 14.78], [-11.72, 4.7, 14.78], [-11.72, 1.88, 16.46], [-9.38, 3.75, 16.46], [-9.61, 1.71, 16.68], [-11.95, 3.93, 16.68], [-11.62, 4.72, 18.04], [-13.96, 0.91, 18.04], [-9.95, 5.02, 18.04], [-12.3, 0.62, 18.04], [-11.95, 3.93, 19.4], [-9.61, 1.71, 19.4], [-9.4, 3.75, 19.65], [-11.71, 1.89, 19.64], [-11.79, 4.67, 21.41], [-9.51, 0.95, 21.42], [-9.63, 4.45, 21.53], [-11.87, 1.17, 21.53], [-11.69, 1.88, 23.02], [-14.04, 3.76, 22.95], [-10.01, 2.21, 23.13], [-12.36, 3.44, 23.05], [-12.22, 0.97, 24.2], [-9.62, 4.72, 24.22], [-9.1, 1.02, 24.62], [-11.64, 4.7, 24.6], [-4.36, 0.11, 37.96], [-5.77, 4.34, 37.04], [-4.36, 4.34, 35.35], [-5.77, 2.93, 34.47], [-4.36, 0.12, 32.75], [-5.77, 4.34, 31.86], [-4.36, 4.34, 30.15], [-5.77, 2.93, 29.25], [-4.36, 2.93, 27.5], [-5.81, 4.35, 26.83], [-4.36, 2.93, 37.96], [-5.77, 1.52, 37.04], [-4.36, 1.52, 35.35], [-5.77, 0.11, 34.47], [-4.36, 2.93, 32.75], [-5.77, 1.52, 31.86], [-4.36, 1.52, 30.14], [-5.77, 0.11, 29.27], [-4.36, 0.11, 27.55], [-5.72, 1.51, 26.81], [-7.17, 0.11, 37.96], [-8.58, 4.34, 37.04], [-7.17, 4.34, 35.35], [-8.58, 2.93, 34.47], [-7.17, 0.12, 32.75], [-8.58, 4.34, 31.86], [-7.17, 4.34, 30.14], [-8.58, 2.93, 29.25], [-7.17, 2.93, 27.52], [-8.54, 4.35, 26.85], [-7.17, 2.93, 37.96], [-8.58, 1.52, 37.04], [-7.17, 1.52, 35.35], [-8.58, 0.11, 34.47], [-7.17, 2.93, 32.75], [-8.58, 1.52, 31.86], [-7.17, 1.52, 30.15], [-8.58, 0.12, 29.27], [-7.18, 0.11, 27.54], [-8.62, 1.51, 26.78], [-9.99, 0.11, 37.96], [-11.39, 4.34, 37.04], [-9.99, 4.34, 35.35], [-11.39, 2.93, 34.47], [-9.99, 0.12, 32.75], [-11.39, 4.34, 31.86], [-9.98, 4.34, 30.15], [-11.39, 2.94, 29.26], [-9.99, 2.93, 27.5], [-11.42, 4.35, 26.78], [-9.99, 2.93, 37.96], [-11.39, 1.52, 37.04], [-9.99, 1.52, 35.35], [-11.39, 0.11, 34.47], [-9.99, 2.93, 32.75], [-11.39, 1.52, 31.86], [-9.99, 1.52, 30.14], [-11.39, 0.11, 29.27], [-9.99, 0.11, 27.54], [-11.37, 1.52, 26.87], [-12.8, 0.11, 37.96], [-0.15, 4.34, 37.04], [-12.8, 4.34, 35.35], [-0.15, 2.93, 34.47], [-12.8, 0.12, 32.75], [-0.14, 4.34, 31.86], [-12.8, 4.34, 30.15], [-0.14, 2.92, 29.26], [-12.8, 2.93, 27.51], [-0.14, 4.35, 26.89], [-12.8, 2.93, 37.96], [-0.15, 1.52, 37.04], [-12.8, 1.52, 35.35], [-0.15, 0.11, 34.47], [-12.8, 2.93, 32.75], [-0.14, 1.52, 31.86], [-12.79, 1.52, 30.15], [-0.14, 0.12, 29.28], [-12.8, 0.12, 27.54], [-0.15, 1.5, 26.77], [-1.55, 0.11, 37.96], [-2.96, 4.34, 37.04], [-1.55, 4.34, 35.35], [-2.96, 2.93, 34.47], [-1.55, 0.12, 32.75], [-2.96, 4.34, 31.86], [-1.55, 4.34, 30.15], [-2.96, 2.94, 29.26], [-1.55, 2.93, 27.5], [-2.93, 4.35, 26.78], [-1.55, 2.93, 37.96], [-2.96, 1.52, 37.04], [-1.55, 1.52, 35.35], [-2.96, 0.11, 34.47], [-1.55, 2.93, 32.75], [-2.96, 1.52, 31.86], [-1.55, 1.52, 30.15], [-2.96, 0.11, 29.28], [-1.55, 0.11, 27.54], [-2.97, 1.52, 26.89]], "relaxed_positions_A": [[-6.99, 1.9, 6.84], [-4.65, 3.74, 6.84], [-4.9, 1.73, 6.95], [-7.24, 3.91, 6.95], [-6.93, 4.71, 8.32], [-9.27, 0.93, 8.31], [-5.26, 5.02, 8.34], [-7.6, 0.61, 8.34], [-7.26, 3.92, 9.7], [-4.92, 1.71, 9.7], [-4.7, 3.76, 9.93], [-7.04, 1.88, 9.93], [-7.04, 4.7, 11.61], [-4.69, 0.94, 11.61], [-4.92, 4.53, 11.83], [-7.27, 1.11, 11.83], [-6.93, 1.91, 13.19], [-9.27, 3.73, 13.19], [-5.27, 2.2, 13.19], [-7.61, 3.44, 13.19], [-7.27, 1.11, 14.55], [-4.92, 4.53, 14.55], [-4.69, 0.94, 14.78], [-7.04, 4.7, 14.78], [-7.04, 1.88, 16.46], [-4.69, 3.75, 16.46], [-4.92, 1.71, 16.68], [-7.27, 3.93, 16.68], [-6.93, 4.72, 18.04], [-9.27, 0.91, 18.04], [-5.27, 5.02, 18.04], [-7.61, 0.62, 18.04], [-7.27, 3.93, 19.4], [-4.92, 1.71, 19.4], [-4.72, 3.75, 19.62], [-7.07, 1.88, 19.63], [-7.12, 4.7, 21.34], [-4.66, 0.92, 21.27], [-5.0, 4.56, 21.48], [-7.37, 1.14, 21.52], [-6.92, 1.87, 22.88], [-9.29, 3.76, 22.99], [-5.27, 2.22, 22.79], [-7.62, 3.41, 23.02], [-7.06, 0.99, 24.22], [-4.79, 4.53, 24.2], [-4.8, 1.01, 24.43], [-6.83, 4.6, 24.54], [-2.31, 1.9, 6.84], [-14.02, 3.74, 6.84], [-0.22, 1.73, 6.95], [-2.56, 3.91, 6.95], [-2.24, 4.71, 8.32], [-4.58, 0.93, 8.31], [-0.57, 5.02, 8.34], [-2.92, 0.61, 8.34], [-2.58, 3.92, 9.7], [-0.23, 1.71, 9.7], [-0.01, 3.76, 9.93], [-2.35, 1.88, 9.93], [-2.35, 4.7, 11.61], [-0.01, 0.94, 11.61], [-0.24, 4.53, 11.83], [-2.58, 1.11, 11.83], [-2.24, 1.91, 13.19], [-4.59, 3.73, 13.19], [-0.58, 2.2, 13.19], [-2.92, 3.44, 13.19], [-2.58, 1.11, 14.55], [-0.24, 4.53, 14.55], [-0.01, 0.94, 14.78], [-2.35, 4.7, 14.78], [-2.35, 1.88, 16.46], [-0.01, 3.75, 16.46], [-0.24, 1.71, 16.68], [-2.58, 3.93, 16.68], [-2.24, 4.72, 18.04], [-4.59, 0.91, 18.04], [-0.58, 5.02, 18.04], [-2.92, 0.62, 18.04], [-2.58, 3.93, 19.4], [-0.24, 1.71, 19.4], [-14.05, 3.75, 19.6], [-2.35, 1.89, 19.61], [-2.26, 4.7, 21.28], [-14.02, 0.95, 21.32], [-0.13, 4.53, 21.51], [-2.56, 1.07, 21.47], [-2.27, 1.89, 22.84], [-4.58, 3.75, 22.81], [-0.61, 2.2, 22.85], [-2.94, 3.42, 22.75], [-2.63, 1.11, 24.2], [-0.51, 4.56, 24.18], [-0.21, 0.95, 24.53], [-2.6, 4.65, 24.5], [-11.68, 1.9, 6.84], [-9.34, 3.74, 6.84], [-9.59, 1.73, 6.95], [-11.93, 3.91, 6.95], [-11.61, 4.71, 8.32], [-13.96, 0.93, 8.31], [-9.95, 5.02, 8.34], [-12.29, 0.61, 8.34], [-11.95, 3.92, 9.7], [-9.6, 1.71, 9.7], [-9.38, 3.76, 9.93], [-11.73, 1.88, 9.93], [-11.72, 4.7, 11.61], [-9.38, 0.94, 11.61], [-9.61, 4.53, 11.83], [-11.95, 1.11, 11.83], [-11.62, 1.91, 13.19], [-13.96, 3.73, 13.19], [-9.95, 2.2, 13.19], [-12.3, 3.44, 13.19], [-11.95, 1.11, 14.55], [-9.61, 4.53, 14.55], [-9.38, 0.94, 14.78], [-11.72, 4.7, 14.78], [-11.72, 1.88, 16.46], [-9.38, 3.75, 16.46], [-9.61, 1.71, 16.68], [-11.95, 3.93, 16.68], [-11.62, 4.72, 18.04], [-13.96, 0.91, 18.04], [-9.95, 5.02, 18.04], [-12.3, 0.62, 18.04], [-11.95, 3.93, 19.4], [-9.61, 1.71, 19.4], [-9.39, 3.75, 19.63], [-11.71, 1.89, 19.62], [-11.77, 4.67, 21.37], [-9.49, 0.95, 21.39], [-9.61, 4.45, 21.55], [-11.86, 1.17, 21.55], [-11.67, 1.89, 23.02], [-14.02, 3.74, 22.93], [-10.0, 2.21, 23.14], [-12.35, 3.45, 23.06], [-12.21, 0.99, 24.22], [-9.61, 4.7, 24.24], [-9.07, 1.0, 24.6], [-11.62, 4.72, 24.59], [-4.36, 0.11, 38.02], [-5.77, 4.34, 37.11], [-4.37, 4.34, 35.42], [-5.77, 2.93, 34.53], [-4.36, 0.11, 32.81], [-5.77, 4.34, 31.93], [-4.37, 4.34, 30.21], [-5.77, 2.93, 29.31], [-4.36, 2.93, 27.56], [-5.83, 4.35, 26.9], [-4.36, 2.93, 38.02], [-5.77, 1.52, 37.11], [-4.37, 1.52, 35.42], [-5.77, 0.11, 34.53], [-4.36, 2.93, 32.81], [-5.77, 1.52, 31.93], [-4.36, 1.53, 30.2], [-5.77, 0.11, 29.33], [-4.36, 0.11, 27.6], [-5.72, 1.51, 26.88], [-7.18, 0.11, 38.02], [-8.59, 4.34, 37.11], [-7.18, 4.34, 35.42], [-8.59, 2.93, 34.53], [-7.18, 0.11, 32.81], [-8.58, 4.34, 31.93], [-7.18, 4.34, 30.2], [-8.58, 2.93, 29.31], [-7.18, 2.93, 27.57], [-8.54, 4.34, 26.93], [-7.18, 2.93, 38.02], [-8.59, 1.52, 37.11], [-7.18, 1.52, 35.42], [-8.59, 0.11, 34.53], [-7.18, 2.93, 32.81], [-8.58, 1.52, 31.93], [-7.18, 1.52, 30.2], [-8.58, 0.12, 29.33], [-7.18, 0.11, 27.6], [-8.63, 1.51, 26.85], [-9.99, 0.11, 38.02], [-11.4, 4.34, 37.11], [-9.99, 4.34, 35.42], [-11.4, 2.93, 34.53], [-9.99, 0.11, 32.81], [-11.39, 4.34, 31.93], [-9.99, 4.34, 30.2], [-11.39, 2.94, 29.32], [-10.0, 2.93, 27.56], [-11.43, 4.35, 26.85], [-9.99, 2.93, 38.02], [-11.4, 1.52, 37.11], [-9.99, 1.52, 35.42], [-11.4, 0.11, 34.53], [-9.99, 2.93, 32.81], [-11.39, 1.52, 31.93], [-9.99, 1.52, 30.2], [-11.39, 0.11, 29.33], [-10.0, 0.11, 27.6], [-11.37, 1.52, 26.95], [-12.8, 0.11, 38.02], [-0.15, 4.34, 37.11], [-12.8, 4.34, 35.42], [-0.15, 2.93, 34.53], [-12.8, 0.11, 32.81], [-0.15, 4.34, 31.93], [-12.8, 4.34, 30.2], [-0.15, 2.93, 29.32], [-12.81, 2.93, 27.57], [-0.14, 4.35, 26.98], [-12.8, 2.93, 38.02], [-0.15, 1.52, 37.11], [-12.8, 1.52, 35.42], [-0.15, 0.11, 34.53], [-12.8, 2.93, 32.81], [-0.15, 1.52, 31.93], [-12.8, 1.53, 30.21], [-0.15, 0.12, 29.33], [-12.81, 0.12, 27.6], [-0.16, 1.51, 26.84], [-1.55, 0.11, 38.02], [-2.96, 4.34, 37.11], [-1.55, 4.34, 35.42], [-2.96, 2.93, 34.53], [-1.55, 0.11, 32.81], [-2.96, 4.34, 31.93], [-1.55, 4.34, 30.21], [-2.96, 2.94, 29.32], [-1.55, 2.93, 27.57], [-2.93, 4.36, 26.84], [-1.55, 2.93, 38.02], [-2.96, 1.52, 37.11], [-1.55, 1.52, 35.42], [-2.96, 0.11, 34.53], [-1.55, 2.93, 32.81], [-2.96, 1.52, 31.93], [-1.55, 1.53, 30.21], [-2.96, 0.11, 29.34], [-1.55, 0.11, 27.6], [-2.98, 1.52, 26.98]], "largest_force_eV_per_A": 0.041}, "notes_on_the_results": {"known_limit": "Against measurements of liquid metals on crystals with a gap, this method's works of separation did worse than predicting no change. They are those of ideal, clean faces, and can be many times the measured ones, above all on diamond, SiC and nitrides. "}, "run_times": ["structure search with the learned potential PET-MAD and D3 (244 atoms): 708 s on 16 vCPUs (AMD EPYC).", "r²SCAN+rVV10 potentials and edges of a bulk crystal in our DFT code (12 atoms): 14 s on 16 vCPUs (Intel Xeon).", "HSE06 band edges of a bulk crystal in our DFT code (12 atoms): 14 s on 16 vCPUs (AMD EPYC).", "r²SCAN+rVV10 relaxation of a slab in our DFT code, 3 runs (100 to 244 atoms): 101 to 1,141 s each on 16 vCPUs (AMD EPYC).", "r²SCAN+rVV10 single point of a slab in our DFT code, 3 runs (100 to 244 atoms): 68 to 602 s each on 16 vCPUs (AMD EPYC)."]}